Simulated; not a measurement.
{"material": "amorphous Si₇₉Sc₂₁ oxynitride with 28% N", "family": "silicate, aluminate and oxynitride glasses", "design": {"Al": 0, "Mg": 0, "Sr": 0, "La": 0, "Y": 0, "Sc": 21, "Ta": 0, "Ti": 0, "nitrogen": 28}, "nominal_atomic_percent": {"Si": 29.67, "Sc": 7.89, "O": 44.96, "N": 17.48}, "method": "One small cell of this glass, which a learned potential quenched from the melt. r²SCAN in the DFT code relaxed the atoms without spin, in a cell whose volume the potential had set, and HSE06 was run on the result. A gap lies between a cell's highest filled and lowest empty levels at Γ, so tail and defect states count. The formation energy is from the elements' crystals and O₂ and N₂ molecules, with no correction. The quench is many orders of magnitude faster than any real melt's, and the glass has no hydrogen or pores, so a deposited film may be denser or lighter. This composition may crystallise, unmix or lose nitrogen when it is really melted.", "check_against_measurements": "None of these values has been checked against measurements.", "atoms_in_the_cell": {"N": 14, "O": 36, "Sc": 6, "Si": 24}, "shows_crystalline_order": false, "formation_energy_ev_per_atom": -2.452, "r2scan_gap_ev": 3.467, "hse06_gap_ev": 4.54, "relaxation": {"converged": true, "steps": 7, "energy_change_ev": -0.125, "largest_force_left_ev_per_angstrom": 0.042}, "structure_from_the_learned_potential": {"cubic_cell_side_angstrom": 10.113, "positions_angstrom": {"N": [[6.042, 6.189, 6.754], [4.665, 2.881, 0.572], [3.645, 2.809, 3.076], [9.423, 9.074, 2.645], [1.928, 7.923, 1.891], [3.438, 0.346, 1.52], [6.56, 8.676, 5.25], [1.43, 0.276, 7.28], [5.649, 3.398, 5.433], [3.136, 5.093, 1.826], [0.38, 5.538, 6.586], [2.787, 8.84, 9.328], [5.561, 0.952, 4.009], [0.688, 7.333, 4.436]], "O": [[8.137, 4.504, 1.072], [1.44, 9.724, 3.997], [8.909, 4.482, 8.542], [1.869, 7.573, 7.236], [4.999, 2.556, 7.97], [7.669, 4.963, 3.756], [0.735, 2.952, 7.404], [9.076, 9.73, 5.577], [3.081, 1.328, 9.126], [9.474, 7.574, 8.196], [4.293, 8.335, 6.734], [4.216, 7.631, 1.189], [0.819, 0.443, 10.092], [7.689, 6.86, 1.988], [5.739, 4.845, 2.161], [8.272, 8.755, 0.238], [2.005, 2.675, 0.828], [2.318, 5.294, 4.346], [4.348, 8.752, 3.765], [0.765, 1.858, 5.047], [0.015, 4.465, 4.091], [8.577, 3.797, 6.077], [0.267, 1.972, 2.378], [6.758, 9.189, 2.462], [3.098, 2.051, 6.12], [4.131, 6.673, 8.675], [7.137, 2.702, 9.496], [7.6, 9.261, 7.767], [1.249, 5.938, 9.21], [5.747, 4.798, 9.173], [9.59, 2.607, 10.097], [8.0, 2.402, 4.067], [4.887, 6.356, 4.706], [3.884, 4.583, 6.605], [6.847, 7.141, 9.058], [7.054, 1.146, 6.173]], "Sc": [[1.864, 3.731, 2.96], [3.46, 6.814, 3.126], [0.819, 8.961, 5.866], [3.497, 0.841, 3.589], [2.706, 6.344, 0.336], [9.67, 0.778, 3.813]], "Si": [[8.617, 3.901, 4.481], [4.331, 2.998, 6.577], [3.15, 8.873, 1.029], [8.409, 3.631, 9.841], [8.088, 8.177, 8.871], [5.731, 6.196, 8.426], [7.573, 9.717, 6.215], [1.47, 1.796, 6.492], [9.731, 4.119, 7.178], [0.799, 8.4, 3.083], [7.289, 5.327, 2.201], [0.652, 6.599, 7.899], [3.316, 7.933, 7.982], [6.512, 1.996, 4.881], [5.218, 5.05, 5.74], [5.612, 3.191, 9.323], [0.871, 5.745, 4.918], [5.452, 7.547, 5.834], [5.855, 9.419, 3.791], [1.932, 0.198, 8.887], [3.395, 1.75, 0.562], [8.083, 8.453, 1.846], [0.588, 1.841, 0.803], [4.389, 3.907, 1.966]]}}, "structure_relaxed_by_dft": {"cubic_cell_side_angstrom": 10.113, "positions_angstrom": {"N": [[6.055, 6.202, 6.766], [4.647, 2.881, 0.556], [3.632, 2.81, 3.066], [9.416, 9.042, 2.646], [1.96, 7.919, 1.927], [3.42, 0.347, 1.505], [6.554, 8.704, 5.234], [1.413, 0.273, 7.274], [5.609, 3.4, 5.452], [3.149, 5.082, 1.816], [0.392, 5.537, 6.606], [2.776, 8.828, 9.338], [5.561, 0.957, 4.003], [0.66, 7.32, 4.447]], "O": [[8.161, 4.512, 1.082], [1.41, 9.699, 3.999], [8.896, 4.498, 8.561], [1.884, 7.559, 7.234], [5.016, 2.553, 7.966], [7.685, 5.0, 3.75], [0.676, 2.945, 7.394], [9.078, 9.725, 5.567], [3.082, 1.311, 9.102], [9.501, 7.579, 8.212], [4.289, 8.324, 6.724], [4.23, 7.62, 1.175], [0.822, 0.438, 10.075], [7.643, 6.873, 1.966], [5.753, 4.809, 2.159], [8.287, 8.779, 0.231], [1.994, 2.668, 0.796], [2.319, 5.29, 4.337], [4.354, 8.755, 3.726], [0.761, 1.844, 5.041], [0.018, 4.454, 4.121], [8.539, 3.836, 6.092], [0.278, 1.933, 2.363], [6.756, 9.224, 2.445], [3.054, 2.116, 6.183], [4.163, 6.698, 8.691], [7.137, 2.707, 9.506], [7.59, 9.234, 7.757], [1.259, 5.932, 9.236], [5.746, 4.798, 9.175], [9.592, 2.605, 10.1], [7.983, 2.434, 4.072], [4.902, 6.36, 4.715], [3.896, 4.618, 6.659], [6.889, 7.115, 9.092], [7.068, 1.15, 6.165]], "Sc": [[1.882, 3.743, 2.941], [3.479, 6.829, 3.102], [0.805, 8.939, 5.856], [3.497, 0.833, 3.548], [2.775, 6.314, 0.321], [9.682, 0.753, 3.792]], "Si": [[8.617, 3.919, 4.486], [4.304, 3.027, 6.607], [3.157, 8.862, 1.032], [8.414, 3.628, 9.858], [8.104, 8.172, 8.871], [5.756, 6.2, 8.435], [7.584, 9.719, 6.212], [1.435, 1.795, 6.498], [9.702, 4.136, 7.189], [0.784, 8.37, 3.086], [7.29, 5.328, 2.192], [0.676, 6.593, 7.925], [3.327, 7.942, 7.991], [6.502, 2.01, 4.88], [5.216, 5.064, 5.763], [5.611, 3.186, 9.322], [0.874, 5.74, 4.926], [5.471, 7.557, 5.836], [5.85, 9.426, 3.775], [1.931, 0.182, 8.872], [3.377, 1.744, 0.537], [8.067, 8.463, 1.837], [0.59, 1.821, 0.787], [4.387, 3.888, 1.962]]}}, "run_times": ["a learned potential's quench at 7 K/ps in LAMMPS, 4 melts to a run, 4 runs (397 to 402 atoms): 3,613 to 6,089 s each on 4 vCPUs (AMD EPYC, Intel Xeon).", "a learned potential's quench of 6 small cells in LAMMPS (80 atoms): 269 s on 4 vCPUs (AMD EPYC).", "r²SCAN relaxation, 6 runs (77 to 80 atoms): 16 to 42 s each on 16 vCPUs (AMD EPYC, Intel Xeon).", "r²SCAN single point, 6 runs (77 to 80 atoms): 7 to 13 s each on 16 vCPUs (AMD EPYC).", "HSE06 single point, 6 runs (77 to 80 atoms): 14 to 35 s each on 16 vCPUs (AMD EPYC)."]}